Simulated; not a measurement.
{"formula": "K2Pd3PaS6", "space_group": "Fmmm", "property": "orbital make-up of the electronic states", "method": {"name": "r²SCAN, with Löwdin's projections of the states", "program": "our DFT code", "known_error": "In our tests on 61 crystals, our DFT code and VASP agreed within 0.05 eV on a centre and 1 point on a share nine times in ten, but another choice of orbitals often changes a share by 10 to 60% of itself, and typically moves a centre by 0.1 eV, or by 0.3 for an early metal's d and 0.7 for a metal's p."}, "notes": ["Our DFT code projects the states on free atoms' orbitals, made orthogonal by Löwdin's method, and our own script averages over energy, so counts and shares are approximate.", "A shell's centre is the mean energy of the middle 80% of its filled states, over all its element's atoms, and its marks are the means around their 10% and 90% points. Its count includes its share of the bonds, so a formally empty shell has one too.", "Energies are from the Fermi level, and states are counted down to −12 eV, or −17 for K 3p, Pa 6d and S 3p. A shell may have gaps between its marks, so its centre is a mean and needn't be a level. Weight in a distant band can pull a mark far out, and the centre too.", "In reality the 5f states of Pa are much changed by spin–orbit coupling and by correlation, which are left out, so their figures are only a rough guide.", "Densities of states are of both spins, and are converged to about 5%, except beside narrow peaks and in dips. Those at the Fermi level are averaged over about 0.1 eV, so beside a steep edge they take in its tail.", "The empty d shell of K isn't projected on, though those of Ca, Sr and Ba are. So the other atoms' figures take in part of that weight, and can read up to about a fifth higher than they would beside one of those three.", "The rest of the states lies in shells that aren't named, such as most elements' outer s, or in no orbital, as between the atoms. Most metals' empty p shells aren't projected on, so their neighbours' counts and shares take in part of that weight.", "The d shell of Pa is wide enough to take in part of the neighbours' states, so its weight in the filled states and at the Fermi level can be too high.", "The remaining notes are on the crystal's structure and ground state.", "Few compounds of Pa have been made, so a missing competing phase is likelier than usual."], "caution": "The crystal's structure or ground state is in some doubt; see the notes after the results.", "values": {"filled_shells": {"K 3p": {"electrons_per_atom": 6.0, "centre_eV": -14.68, "lower_mark_eV": -15.0, "upper_mark_eV": -14.1}, "Pd 4d": {"electrons_per_atom": 8.9, "centre_eV": -3.6, "lower_mark_eV": -5.7, "upper_mark_eV": -1.8}, "Pa 6d": {"electrons_per_atom": 2.8, "centre_eV": null, "lower_mark_eV": null, "upper_mark_eV": -2.3}, "Pa 5f": {"electrons_per_atom": 1.6, "centre_eV": -2.2, "lower_mark_eV": -4.6, "upper_mark_eV": -0.1}, "S 3p": {"electrons_per_atom": 4.6, "centre_eV": -3.77, "lower_mark_eV": -5.8, "upper_mark_eV": -1.7}}, "states_at_the_fermi_level_per_eV_per_atom": 0.47, "mean_states_per_eV_per_atom_in_ranges_from_the_fermi_level": {"−1.5 to 0 eV": 0.14, "−0.3 to 0 eV": 0.28, "0 to 0.3 eV": 0.47, "0 to 1.5 eV": 0.96}, "shares_at_the_fermi_level_percent": {"S 3p": 33, "Pa 5f": 30, "Pd 4d": 27, "Pa 6d": 4, "the rest": 5}, "states_at_the_fermi_level_per_eV_per_atom_of_its_element": {"Pd 4d": 0.51, "Pa 6d": 0.22, "Pa 5f": 1.71, "S 3p": 0.31}}, "structure": {"cell": {"a": 9.759, "b": 14.198, "c": 16.757}, "sites": [["K", "8f", 0.25, 0.25, 0.25], ["K", "8h", 0, 0.2096, 0], ["Pd", "8g", 0.3243, 0, 0], ["Pd", "16n", 0.1608, 0, 0.1569], ["Pa", "8i", 0, 0, 0.3307], ["S", "16m", 0, 0.1147, 0.2015], ["S", "32p", 0.1865, 0.1147, 0.3976]], "relaxed_in": "r²SCAN", "starting_structure": "a guess, made by putting other elements into another crystal's structure, and relaxing or resizing it with learned potentials"}, "ground_state": {"method": "r²SCAN", "program": "our DFT code", "energy_above_hull_meV_per_atom": 9, "magnetic_order": "none"}, "notes_on_the_results": {"notes": ["Part of Pa 6d lies far down, among the s bands, which pull its lower mark down to −13.6 eV, and can pull its centre too, which comes out at −5.53 eV, so neither is given as a value.", "Within 1.5 eV of the Fermi level the density of states, per eV and atom and averaged over about 0.1 eV, is highest (1.60) at +0.90 eV. Unaveraged, it is under 0.002, as in a gap or a very light band, from about −1.38 to −0.23 eV.", "The remaining notes are on the crystal's structure and ground state.", "The ground state's Fermi level lies about 0.2 eV above a gap of about 1.1 eV, with 2 electrons between them for every 24 atoms. r²SCAN puts the filled 5f levels of protactinium too high and the empty ones too low, which can close a gap."]}, "run_times": {"this_property": ["Our DFT code, r²SCAN single point with density of states (24 atoms, 5×5×5 k-mesh, 9×9×9 k-mesh for the density of states): 2.1 min on 16 vCPUs (Intel Xeon)."]}}